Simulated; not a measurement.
{"material": "F-43m SiGe(110) on Cmcm Sr₃Sn₂O₇(100)", "family": "junctions of semiconductors and insulators", "design": {"substrate": "Sr3Sn2O7", "film": "SiGe", "fit": 1}, "method": "One abrupt interface between two stoichiometric slabs in vacuum, at 0 K, with the film strained to the substrate. Indices are on the axes of each space group's standard setting. Each crystal was relaxed beforehand in r²SCAN+rVV10 in VASP. The learned potential PET-MAD ranked its faces and endings, and with D3 chose the arrangement, and but for magnetic metals and some other magnets set the film's thinning and inner displacements and each slab's far face, which DFT holds as they are. r²SCAN+rVV10 in our DFT code (PAW, 480 eV, dipole correction) relaxed up to 6 Å on each side of the interface, and the same atoms of each slab alone, for up to three pairs of endings. The values are those of the pair with the highest work of separation less the cost of its two cuts, which is the potential's less what the bare slabs gain in DFT. Band edges are those of the unstrained bulk crystals in HSE06, plus any spin–orbit shift from r²SCAN in VASP, lined up by the atoms' potentials in each slab's middle, and followed to the interface along any field there.", "check_against_measurements": {"summary": "The valence offsets were compared with published measurements on 103 pairs, whatever face was measured, and the conduction offsets on 40, many of them derived from measured gaps. They were 0.91 and 0.93 eV off (root mean square). Half of the valence offsets were within 0.38 eV, but 19 missed by over 1 eV, and the worst by 3.9 eV. Sorted afterwards, those with a face that is said to be made neutral by a partly filled plane, or with a warning of a field, did no better than predicting no change, and those with a gap of over 6 eV were about 1.2 eV off. The work and the dipole are unchecked. About a fifth of the library was added after this comparison: most of its magnets, ordered alloys and semimetals, every crystal of over 24 atoms, and those with Pr, Nd or a noble gas.", "properties": {"valence offset": {"bar": "missed, with a mean error in a change of 0.92 eV, against a bar of 0.35 and 1.76 for predicting no change", "least_change_taken_as_resolved": "0.95 eV"}, "conduction offset": {"bar": "missed, with a mean error in a change of 0.70 eV, against a bar of 0.35 and 1.42 for predicting no change", "least_change_taken_as_resolved": "0.95 eV"}}}, "known_limit": "Our DFT code often warns that a k-mesh, which is shifted off Γ, lacks the crystal's symmetry. For 107 bulk crystals with that warning, the HSE06 gaps were within 0.1 eV of VASP's. Its effect on the slabs is untested.", "warnings": ["Nothing tests how far the two crystals would react in time, or whether this interface could be grown. Other faces, endings or oxygen contents can give very different values."], "caution": "Some of these results are doubtful; see the notes after them.", "substrate": {"formula": "Sr3Sn2O7", "space_group": "Cmcm", "lattice_lengths_A": [20.533, 5.791, 5.709], "face": "(100)", "cells_in_the_ending": 1, "outer_planes_before_relaxing": "Sr₂O₂, Sn₂O₂ at 1.9 Å, O₂ at 2.3 Å", "on_the_relaxed_bare_face": "each element's outermost atom lies at a depth of 0.0 Å for O, 0.2 Å for Sr and 2.0 Å for Sn", "hse06_gap_eV": 4.13, "r2scan_rvv10_gap_without_spin_orbit_coupling_eV": 3.16, "spin_orbit_coupling_included": true, "bare_ionisation_energy_eV": 5.35, "bare_electron_affinity_eV": 1.22}, "film": {"formula": "SiGe", "space_group": "F-43m", "lattice_lengths_A": [5.53, 5.53, 5.53], "face": "(110)", "cells_in_the_ending": 1, "outer_planes_before_relaxing": "SiGe, SiGe at 2.0 Å", "on_the_relaxed_bare_face": "each element's outermost atom lies at a depth of 0.0 Å for Ge and 0.7 Å for Si", "note": "The lattice lengths are the unstrained crystal's, and the bare levels the strained film's.", "hse06_gap_eV": 1.01, "r2scan_rvv10_gap_without_spin_orbit_coupling_eV": 0.72, "spin_orbit_coupling_included": true, "bare_ionisation_energy_eV": 5.14, "bare_electron_affinity_eV": 4.13}, "fit": "3 cells of SiGe(110) on 2 of Sr₃Sn₂O₇(100), with [001] along [001], in 66.1 Å² and 174 atoms; the film is strained by +3.2% and −1.3% in the plane and −0.8% along its normal", "values": {"valence_offset_eV": 3.13, "conduction_offset_eV": 0.01, "work_of_separation_J_per_m2": 0.95, "shortest_distance_across_A": 1.61, "interface_dipole_eV": 2.92, "alignment": "between types I and II, as the two conduction edges are nearly level"}, "standard_errors": {}, "definitions": {"valence_offset_eV": "The film's valence edge less the substrate's.", "conduction_offset_eV": "The film's conduction edge less the substrate's.", "work_of_separation_J_per_m2": "The energy to part the interface into two relaxed slabs, with the film still strained.", "shortest_distance_across_A": "The shortest distance between an atom of the substrate and one of the film.", "interface_dipole_eV": "How far joining raises the film's levels against the substrate's, from where a common vacuum level puts them."}, "search": ["the learned potential PET-MAD, with D3's dispersion, relaxed 32 placings, and has a work of separation of 1.10 J/m² for this one", "Sr₃Sn₂O₇ ends, before relaxing and in one cell of its face, in Sr₂O₂, Sn₂O₂ at 1.9 Å, O₂ at 2.3 Å", "SiGe ends, before relaxing and in one cell of its face, in SiGe, SiGe at 2.0 Å", "the far face of SiGe, away from the interface, is capped with hydrogen, which the count of atoms includes"], "other_endings": [], "bonding": "shortest distance across 1.61 Å (Si–O, the film's atom first); contacts within 1.17 times their covalent radii and 0.7 Å of both atoms' shortest: Si–O 3.0 per nm² at 1.61–1.67 Å, Ge–O 1.5 per nm² at 1.90 Å, Ge–Sr 4.5 per nm² at 3.06–3.37 Å, Si–Sr 1.5 per nm² at 3.37 Å", "structure": {"cell_A": [[5.709, 0.0, 0.0], [0.0, 11.582, 0.0], [0.0, 0.0, 57.6]], "symbols": "O O Sr Sr O O Sn Sn O O Sr Sr O O O O Sn Sn O O Sr Sr O O O O Sr Sr O O Sn Sn O O Sr Sr O O O O Sn Sn O O Sr Sr O O O O Sr Sr O O Sn Sn O O Sr Sr O O O O Sn Sn O O Sr Sr O O O O Sr Sr O O Sn Sn O O Sr Sr O O O O Sn Sn O O Sr Sr O O Ge Si Ge Si Ge Si Ge Si Ge Si Ge Si Ge Si Ge Si Ge Si Ge Si Ge Si Ge Si H H Ge Si Ge Si Ge Si Ge Si Ge Si Ge Si Ge Si Ge Si Ge Si Ge Si Ge Si Ge Si H H Ge Si Ge Si Ge Si Ge Si Ge Si Ge Si Ge Si Ge Si Ge Si Ge Si Ge Si Ge Si H H", "substrate_atoms": 96, "positions_from_the_learned_potential_A": [[1.44, 1.78, 7.2], [4.27, 4.01, 7.2], [1.43, 4.23, 7.42], [4.27, 1.55, 7.42], [2.85, 11.57, 8.96], [5.7, 0.0, 8.94], [1.43, 1.44, 9.2], [4.28, 4.35, 9.2], [2.86, 2.89, 9.51], [0.01, 2.9, 9.51], [4.28, 1.47, 11.23], [1.43, 4.32, 11.22], [4.28, 4.74, 11.22], [1.42, 1.05, 11.22], [2.85, 2.9, 12.94], [0.0, 2.9, 12.94], [4.28, 4.35, 13.23], [1.43, 1.44, 13.23], [2.85, 0.0, 13.47], [0.0, 0.0, 13.47], [4.28, 1.51, 15.05], [1.43, 4.28, 15.05], [4.28, 4.03, 15.26], [1.43, 1.76, 15.26], [1.43, 4.65, 17.43], [4.28, 1.14, 17.43], [1.43, 1.39, 17.64], [4.28, 4.41, 17.64], [2.85, 2.9, 19.21], [0.0, 2.9, 19.21], [1.43, 4.34, 19.46], [4.28, 1.45, 19.46], [2.85, 0.0, 19.75], [0.0, 0.0, 19.75], [4.26, 4.41, 21.41], [1.41, 1.49, 21.35], [4.47, 1.91, 21.44], [1.39, 4.02, 21.54], [2.79, 5.81, 23.45], [5.59, 5.67, 23.39], [4.26, 1.43, 23.35], [1.35, 4.26, 23.57], [2.87, 2.88, 23.71], [5.7, 2.74, 23.92], [4.12, 4.32, 25.3], [1.59, 1.44, 25.48], [3.73, 2.17, 26.41], [1.28, 4.56, 25.75], [1.44, 7.57, 7.2], [4.27, 9.8, 7.2], [1.43, 10.02, 7.42], [4.27, 7.35, 7.42], [2.85, 5.78, 8.96], [5.7, 5.8, 8.94], [1.43, 7.23, 9.2], [4.28, 10.14, 9.2], [2.86, 8.68, 9.51], [0.01, 8.69, 9.51], [4.28, 7.26, 11.23], [1.43, 10.12, 11.22], [4.28, 10.53, 11.22], [1.42, 6.84, 11.22], [2.85, 8.69, 12.94], [0.0, 8.69, 12.94], [4.28, 10.14, 13.23], [1.43, 7.23, 13.23], [2.85, 5.79, 13.47], [0.0, 5.79, 13.47], [4.28, 7.3, 15.05], [1.43, 10.07, 15.05], [4.28, 9.82, 15.26], [1.43, 7.55, 15.26], [1.43, 10.44, 17.43], [4.28, 6.93, 17.43], [1.43, 7.18, 17.64], [4.28, 10.2, 17.64], [2.85, 8.69, 19.21], [0.0, 8.69, 19.21], [1.43, 10.13, 19.46], [4.28, 7.24, 19.46], [2.85, 5.79, 19.75], [0.0, 5.79, 19.75], [4.29, 10.12, 21.42], [1.42, 7.18, 21.46], [4.32, 7.58, 21.51], [1.31, 9.71, 21.55], [2.77, 0.11, 22.94], [5.5, 11.42, 23.57], [4.32, 7.23, 23.49], [1.49, 10.13, 23.56], [2.97, 8.66, 23.82], [0.11, 8.53, 23.99], [4.35, 10.05, 25.49], [1.59, 7.09, 25.43], [4.01, 6.74, 26.08], [1.96, 10.63, 25.41], [3.12, 2.55, 49.12], [1.74, 4.48, 49.14], [0.29, 0.61, 47.24], [4.58, 2.54, 47.24], [3.15, 2.54, 45.3], [1.71, 0.61, 45.3], [0.29, 0.61, 43.36], [4.57, 2.54, 43.36], [3.14, 2.54, 41.42], [1.71, 0.61, 41.42], [0.29, 0.61, 39.48], [4.57, 2.54, 39.48], [3.14, 2.54, 37.54], [1.71, 0.61, 37.54], [0.29, 0.61, 35.6], [4.57, 2.54, 35.6], [3.14, 2.54, 33.66], [1.71, 0.61, 33.66], [0.27, 0.64, 31.76], [4.56, 2.58, 31.71], [3.16, 2.58, 29.76], [1.7, 0.68, 29.86], [0.29, 0.52, 28.0], [4.56, 2.37, 27.81], [3.97, 2.55, 50.4], [0.91, 4.48, 50.38], [3.12, 6.41, 49.12], [1.74, 8.34, 49.14], [0.29, 4.47, 47.24], [4.58, 6.4, 47.24], [3.15, 6.4, 45.3], [1.71, 4.47, 45.3], [0.29, 4.47, 43.36], [4.57, 6.4, 43.36], [3.14, 6.4, 41.42], [1.71, 4.47, 41.42], [0.29, 4.47, 39.48], [4.57, 6.4, 39.48], [3.14, 6.4, 37.54], [1.71, 4.47, 37.54], [0.29, 4.47, 35.6], [4.57, 6.4, 35.6], [3.14, 6.4, 33.66], [1.71, 4.47, 33.66], [0.32, 4.48, 31.66], [4.54, 6.37, 31.66], [3.19, 6.39, 29.62], [1.72, 4.49, 29.64], [0.34, 4.46, 27.63], [4.65, 6.58, 27.63], [3.97, 6.41, 50.4], [0.91, 8.34, 50.38], [3.12, 10.27, 49.12], [1.74, 0.62, 49.14], [0.29, 8.33, 47.24], [4.58, 10.26, 47.24], [3.15, 10.26, 45.3], [1.71, 8.33, 45.3], [0.29, 8.33, 43.36], [4.57, 10.26, 43.36], [3.14, 10.26, 41.42], [1.71, 8.33, 41.42], [0.29, 8.33, 39.48], [4.57, 10.26, 39.48], [3.14, 10.26, 37.54], [1.71, 8.33, 37.54], [0.29, 8.33, 35.6], [4.57, 10.26, 35.6], [3.14, 10.26, 33.66], [1.71, 8.33, 33.66], [0.27, 8.29, 31.75], [4.59, 10.25, 31.74], [2.95, 10.24, 29.97], [1.68, 8.25, 29.82], [0.39, 8.46, 27.86], [4.84, 10.24, 28.63], [3.97, 10.27, 50.4], [0.91, 0.62, 50.38]], "relaxed_positions_A": [[1.44, 1.78, 7.2], [4.27, 4.01, 7.2], [1.43, 4.23, 7.42], [4.27, 1.55, 7.42], [2.85, 11.57, 8.96], [5.7, 0.0, 8.94], [1.43, 1.44, 9.2], [4.28, 4.35, 9.2], [2.86, 2.89, 9.51], [0.01, 2.9, 9.51], [4.28, 1.47, 11.23], [1.43, 4.32, 11.22], [4.28, 4.74, 11.22], [1.42, 1.05, 11.22], [2.85, 2.9, 12.94], [0.0, 2.9, 12.94], [4.28, 4.35, 13.23], [1.43, 1.44, 13.23], [2.85, 0.0, 13.47], [0.0, 0.0, 13.47], [4.28, 1.51, 15.05], [1.43, 4.28, 15.05], [4.28, 4.03, 15.26], [1.43, 1.76, 15.26], [1.43, 4.65, 17.43], [4.28, 1.14, 17.43], [1.43, 1.39, 17.64], [4.28, 4.41, 17.64], [2.85, 2.9, 19.21], [0.0, 2.9, 19.21], [1.43, 4.34, 19.46], [4.28, 1.45, 19.46], [2.85, 0.0, 19.75], [0.0, 0.0, 19.75], [4.24, 4.31, 21.51], [1.35, 1.48, 21.47], [4.41, 1.87, 21.49], [1.41, 4.11, 21.49], [2.73, 6.0, 23.53], [5.55, 5.74, 23.35], [4.29, 1.35, 23.55], [1.39, 4.4, 23.53], [2.93, 3.16, 23.67], [5.82, 2.91, 23.86], [4.22, 4.45, 25.27], [1.73, 1.57, 25.43], [3.45, 2.69, 26.71], [1.06, 4.86, 25.98], [1.44, 7.57, 7.2], [4.27, 9.8, 7.2], [1.43, 10.02, 7.42], [4.27, 7.35, 7.42], [2.85, 5.78, 8.96], [5.7, 5.8, 8.94], [1.43, 7.23, 9.2], [4.28, 10.14, 9.2], [2.86, 8.68, 9.51], [0.01, 8.69, 9.51], [4.28, 7.26, 11.23], [1.43, 10.12, 11.22], [4.28, 10.53, 11.22], [1.42, 6.84, 11.22], [2.85, 8.69, 12.94], [0.0, 8.69, 12.94], [4.28, 10.14, 13.23], [1.43, 7.23, 13.23], [2.85, 5.79, 13.47], [0.0, 5.79, 13.47], [4.28, 7.3, 15.05], [1.43, 10.07, 15.05], [4.28, 9.82, 15.26], [1.43, 7.55, 15.26], [1.43, 10.44, 17.43], [4.28, 6.93, 17.43], [1.43, 7.18, 17.64], [4.28, 10.2, 17.64], [2.85, 8.69, 19.21], [0.0, 8.69, 19.21], [1.43, 10.13, 19.46], [4.28, 7.24, 19.46], [2.85, 5.79, 19.75], [0.0, 5.79, 19.75], [4.27, 10.18, 21.39], [1.42, 7.16, 21.45], [4.29, 7.59, 21.48], [1.43, 9.58, 21.46], [2.79, 0.03, 22.79], [5.64, 11.36, 23.08], [4.33, 7.33, 23.46], [1.52, 10.18, 23.44], [3.04, 8.78, 23.86], [0.14, 8.56, 23.96], [4.39, 10.27, 25.36], [1.62, 7.3, 25.51], [3.99, 6.88, 26.15], [1.83, 10.7, 25.34], [3.07, 2.9, 49.14], [1.69, 4.83, 49.16], [0.24, 0.97, 47.26], [4.53, 2.9, 47.26], [3.1, 2.9, 45.32], [1.66, 0.97, 45.32], [0.24, 0.96, 43.38], [4.52, 2.89, 43.38], [3.09, 2.89, 41.44], [1.66, 0.96, 41.44], [0.24, 0.96, 39.5], [4.52, 2.89, 39.5], [3.09, 2.89, 37.56], [1.66, 0.96, 37.56], [0.24, 0.96, 35.62], [4.52, 2.89, 35.62], [3.09, 2.89, 33.68], [1.66, 0.96, 33.68], [0.23, 0.99, 31.77], [4.53, 2.92, 31.79], [3.11, 2.96, 29.9], [1.65, 1.06, 29.86], [0.19, 0.92, 27.99], [4.46, 2.78, 27.97], [3.92, 2.9, 50.43], [0.86, 4.83, 50.4], [3.07, 6.76, 49.14], [1.69, 8.69, 49.16], [0.24, 4.83, 47.26], [4.53, 6.76, 47.26], [3.1, 6.76, 45.32], [1.66, 4.83, 45.32], [0.24, 4.82, 43.38], [4.52, 6.75, 43.38], [3.09, 6.75, 41.44], [1.66, 4.82, 41.44], [0.24, 4.82, 39.5], [4.52, 6.75, 39.5], [3.09, 6.75, 37.56], [1.66, 4.82, 37.56], [0.24, 4.82, 35.62], [4.52, 6.75, 35.62], [3.09, 6.75, 33.68], [1.66, 4.82, 33.68], [0.25, 4.84, 31.71], [4.48, 6.73, 31.69], [3.14, 6.72, 29.66], [1.67, 4.83, 29.74], [0.3, 4.75, 27.72], [4.62, 6.8, 27.7], [3.92, 6.76, 50.43], [0.86, 8.69, 50.4], [3.07, 10.62, 49.14], [1.69, 0.97, 49.16], [0.24, 8.69, 47.26], [4.53, 10.62, 47.26], [3.1, 10.62, 45.32], [1.66, 8.69, 45.32], [0.24, 8.68, 43.38], [4.52, 10.62, 43.38], [3.09, 10.62, 41.44], [1.66, 8.68, 41.44], [0.24, 8.68, 39.5], [4.52, 10.62, 39.5], [3.09, 10.62, 37.56], [1.66, 8.68, 37.56], [0.24, 8.68, 35.62], [4.52, 10.62, 35.62], [3.09, 10.62, 33.68], [1.66, 8.68, 33.68], [0.23, 8.63, 31.76], [4.55, 10.6, 31.71], [2.87, 10.61, 29.88], [1.64, 8.58, 29.83], [0.28, 8.74, 27.9], [4.83, 10.59, 28.69], [3.92, 10.63, 50.43], [0.86, 0.97, 50.4]], "largest_force_eV_per_A": 0.067}, "notes_on_the_results": {"warnings": ["Alone, the slab of SiGe has states deep in its gap, as a face that isn't fully reconstructed does. Its bare levels, the dipole and the work may therefore be far from a real surface's, and so may the line-up where the crystals hardly bond.", "The joined cell has rearranged, moving an atom of O in Sr₃Sn₂O₇ by 2.1 Å, and another search could end elsewhere.", "The crystals have begun to react or mix, and the values include that. These atoms have lost at least half of their shortest bonds to their own crystal, and are bonded to the other: 2 O of Sr₃Sn₂O₇ (from Sn to Si)."]}, "run_times": ["structure search with the learned potential PET-MAD and D3 (174 atoms): 484 s on 16 vCPUs (AMD EPYC).", "r²SCAN+rVV10 potentials and edges of a bulk crystal in our DFT code, 2 runs (2 to 24 atoms): 3 to 11 s each on 16 vCPUs (AMD EPYC).", "HSE06 band edges of a bulk crystal in our DFT code (24 atoms): 8 s on 60 vCPUs (AMD EPYC).", "HSE06 band edges of a bulk crystal in our DFT code (2 atoms): 4 s on 16 vCPUs (AMD EPYC).", "r²SCAN+rVV10 relaxation of a slab in our DFT code, 3 runs (78 to 174 atoms): 70 to 3,502 s each on 16 vCPUs (Intel Xeon).", "r²SCAN+rVV10 single point of a slab in our DFT code, 3 runs (78 to 174 atoms): 39 to 460 s each on 16 vCPUs (Intel Xeon)."]}